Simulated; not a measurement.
{"series": "O replaced by S, on bare monoclinic WO₃(001)", "what_changes": "the coverage", "about": "These values are gathered from the members' own records, and the series may have further members that aren't given here. A pair of members is compared in the methods that have both. The methods disagree on it if two put it in opposite orders, each by more than any stated margin, and it's otherwise too close to tell if one is within that margin. Signs are counted likewise. A percentage is null where the mean size is within the margin. Agreement between methods doesn't show that they're right.", "quantities": [{"quantity": "the mean energy of O(surface) + H₂S(g) → S(surface) + H₂O(g), in eV", "methods_and_checks": ["r²SCAN+rVV10, on the lowest structures that a search on learned potentials and DFT's relaxations found. A mean or a change counts from the starting surface. RPBE, rev-vdW-DF2 and HSE06 are single points on the r²SCAN+rVV10 structures and lattice, and of those only rev-vdW-DF2 has dispersion. The cell keeps the untreated lattice, so a modified layer can be strained. Energies have no zero-point, thermal or spin–orbit terms, and none is a barrier. These values haven't been checked against measurements."], "members": [{"member": "0.9 per nm², or 1/2 for each (1×1) cell of the unreconstructed face", "note": "The added atoms lie on the surface, and break none of its back bonds.", "r²SCAN+rVV10": 0.11, "RPBE": 0.2, "rev-vdW-DF2": 0.08, "HSE06": 0.13}, {"member": "1.8 per nm², or 1 for each (1×1) cell of the unreconstructed face", "note": "The added atoms lie on the surface, and break none of its back bonds.", "r²SCAN+rVV10": 0.12, "RPBE": 0.2, "rev-vdW-DF2": 0.09, "HSE06": 0.13}, {"member": "2.8 per nm², or 3/2 for each (1×1) cell of the unreconstructed face", "note": "The added atoms lie on the surface, and break none of its back bonds.", "r²SCAN+rVV10": 0.12, "RPBE": 0.2, "rev-vdW-DF2": 0.09, "HSE06": 0.13}, {"member": "3.7 per nm², or 2 for each (1×1) cell of the unreconstructed face", "note": "The added atoms lie on the surface, and break none of its back bonds.", "r²SCAN+rVV10": 0.12, "RPBE": 0.21, "rev-vdW-DF2": 0.09, "HSE06": 0.14}, {"member": "5.5 per nm², or 3 for each (1×1) cell of the unreconstructed face", "note": "The added atoms lie on the surface, and break none of its back bonds.", "r²SCAN+rVV10": 0.28, "RPBE": 0.42, "rev-vdW-DF2": 0.24, "HSE06": 0.36}], "agreement": {"margin": 0.03, "all methods": {"on_each_member's_sign": {"agree": 5, "disagree": 0}, "on_each_pair's_order": {"agree": 4, "disagree": 0, "too_close_to_tell": 6}}, "RPBE against r²SCAN+rVV10": {"on_each_member's_sign": {"agree": 5, "disagree": 0}, "on_each_pair's_order": {"agree": 4, "disagree": 0, "too_close_to_tell": 6}, "mean_difference": 0.096, "mean_absolute_difference_as_percent_of_the_mean_size": 64.0, "mean_absolute_difference_in_changes_between_members_as_percent_of_their_mean_size": 38.2}, "rev-vdW-DF2 against r²SCAN+rVV10": {"on_each_member's_sign": {"agree": 5, "disagree": 0}, "on_each_pair's_order": {"agree": 4, "disagree": 0, "too_close_to_tell": 6}, "mean_difference": -0.032, "mean_absolute_difference_as_percent_of_the_mean_size": 21.3, "mean_absolute_difference_in_changes_between_members_as_percent_of_their_mean_size": 5.9}, "HSE06 against r²SCAN+rVV10": {"on_each_member's_sign": {"agree": 5, "disagree": 0}, "on_each_pair's_order": {"agree": 4, "disagree": 0, "too_close_to_tell": 6}, "mean_difference": 0.028, "mean_absolute_difference_as_percent_of_the_mean_size": 18.7, "mean_absolute_difference_in_changes_between_members_as_percent_of_their_mean_size": 44.1}}}, {"quantity": "the rise of the vacuum level over the slab's inside, in eV", "methods_and_checks": ["r²SCAN+rVV10, on the lowest structures that a search on learned potentials and DFT's relaxations found. A mean or a change counts from the starting surface. RPBE, rev-vdW-DF2 and HSE06 are single points on the r²SCAN+rVV10 structures and lattice, and of those only rev-vdW-DF2 has dispersion. The cell keeps the untreated lattice, so a modified layer can be strained. Energies have no zero-point, thermal or spin–orbit terms, and none is a barrier. These values haven't been checked against measurements."], "members": [{"member": "0.9 per nm², or 1/2 for each (1×1) cell of the unreconstructed face", "r²SCAN+rVV10": -0.23, "RPBE": -0.2, "rev-vdW-DF2": -0.25, "HSE06": -0.26}, {"member": "1.8 per nm², or 1 for each (1×1) cell of the unreconstructed face", "r²SCAN+rVV10": -0.43, "RPBE": -0.37, "rev-vdW-DF2": -0.45, "HSE06": -0.49}, {"member": "2.8 per nm², or 3/2 for each (1×1) cell of the unreconstructed face", "r²SCAN+rVV10": -0.62, "RPBE": -0.54, "rev-vdW-DF2": -0.65, "HSE06": -0.71}, {"member": "3.7 per nm², or 2 for each (1×1) cell of the unreconstructed face", "r²SCAN+rVV10": -0.77, "RPBE": -0.67, "rev-vdW-DF2": -0.8, "HSE06": -0.88}, {"member": "5.5 per nm², or 3 for each (1×1) cell of the unreconstructed face", "r²SCAN+rVV10": -0.74, "RPBE": -0.67, "rev-vdW-DF2": -0.82, "HSE06": -0.85}], "agreement": {"margin": 0.03, "all methods": {"on_each_member's_sign": {"agree": 5, "disagree": 0}, "on_each_pair's_order": {"agree": 9, "disagree": 0, "too_close_to_tell": 1}}, "RPBE against r²SCAN+rVV10": {"on_each_member's_sign": {"agree": 5, "disagree": 0}, "on_each_pair's_order": {"agree": 9, "disagree": 0, "too_close_to_tell": 1}, "mean_difference": 0.068, "mean_absolute_difference_as_percent_of_the_mean_size": 12.2, "mean_absolute_difference_in_changes_between_members_as_percent_of_their_mean_size": 11.5}, "rev-vdW-DF2 against r²SCAN+rVV10": {"on_each_member's_sign": {"agree": 5, "disagree": 0}, "on_each_pair's_order": {"agree": 9, "disagree": 0, "too_close_to_tell": 1}, "mean_difference": -0.036, "mean_absolute_difference_as_percent_of_the_mean_size": 6.5, "mean_absolute_difference_in_changes_between_members_as_percent_of_their_mean_size": 9.4}, "HSE06 against r²SCAN+rVV10": {"on_each_member's_sign": {"agree": 5, "disagree": 0}, "on_each_pair's_order": {"agree": 9, "disagree": 0, "too_close_to_tell": 1}, "mean_difference": -0.08, "mean_absolute_difference_as_percent_of_the_mean_size": 14.3, "mean_absolute_difference_in_changes_between_members_as_percent_of_their_mean_size": 15.1}}}]}